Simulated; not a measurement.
{"material": "P6₃/mmc WS₂(0001) on R3m MoS₂(0001)", "family": "junctions of semiconductors and insulators", "design": {"substrate": "MoS2 R3m", "film": "WS2", "fit": 1}, "method": "One abrupt interface between two stoichiometric slabs in vacuum, at 0 K, with the film strained to the substrate. Indices are on the axes of each space group's standard setting. Each crystal was relaxed beforehand in r²SCAN+rVV10 in VASP. The learned potential PET-MAD ranked its faces and endings, and with D3 chose the arrangement, and but for magnetic metals and some other magnets set the film's thinning and inner displacements and each slab's far face, which DFT holds as they are. r²SCAN+rVV10 in our DFT code (PAW, 480 eV, dipole correction) relaxed up to 6 Å on each side of the interface, and the same atoms of each slab alone, for up to three pairs of endings. The values are those of the pair with the highest work of separation less the cost of its two cuts, which is the potential's less what the bare slabs gain in DFT. Band edges are those of the unstrained bulk crystals in HSE06, plus any spin–orbit shift from r²SCAN in VASP, lined up by the atoms' potentials in each slab's middle, and followed to the interface along any field there.", "check_against_measurements": {"summary": "The valence offsets were compared with published measurements on 103 pairs, whatever face was measured, and the conduction offsets on 40, many of them derived from measured gaps. They were 0.91 and 0.93 eV off (root mean square). Half of the valence offsets were within 0.38 eV, but 19 missed by over 1 eV, and the worst by 3.9 eV. Sorted afterwards, those with a face that is said to be made neutral by a partly filled plane, or with a warning of a field, did no better than predicting no change, and those with a gap of over 6 eV were about 1.2 eV off. The work and the dipole are unchecked. About a fifth of the library was added after this comparison: most of its magnets, ordered alloys and semimetals, every crystal of over 24 atoms, and those with Pr, Nd or a noble gas.", "properties": {"valence offset": {"bar": "missed, with a mean error in a change of 0.92 eV, against a bar of 0.35 and 1.76 for predicting no change", "least_change_taken_as_resolved": "0.95 eV"}, "conduction offset": {"bar": "missed, with a mean error in a change of 0.70 eV, against a bar of 0.35 and 1.42 for predicting no change", "least_change_taken_as_resolved": "0.95 eV"}}}, "known_limit": "Our DFT code often warns that a k-mesh, which is shifted off Γ, lacks the crystal's symmetry. For 107 bulk crystals with that warning, the HSE06 gaps were within 0.1 eV of VASP's. Its effect on the slabs is untested.", "warnings": ["Nothing tests how far the two crystals would react in time, or whether this interface could be grown. Other faces, endings or oxygen contents can give very different values."], "caution": "Some of these results are doubtful; see the notes after them.", "substrate": {"formula": "MoS2", "space_group": "R3m", "lattice_lengths_A": [3.178, 3.178, 18.608], "face": "(0001)", "cells_in_the_ending": 1, "outer_planes_before_relaxing": "S, Mo at 1.6 Å", "on_the_relaxed_bare_face": "each element's outermost atom lies at a depth of 0.0 Å for S and 1.6 Å for Mo", "hse06_gap_eV": 1.41, "r2scan_rvv10_gap_without_spin_orbit_coupling_eV": 1.02, "spin_orbit_coupling_included": true, "bare_ionisation_energy_eV": 5.74, "bare_electron_affinity_eV": 4.33}, "film": {"formula": "WS2", "space_group": "P6_3/mmc", "lattice_lengths_A": [3.167, 3.167, 12.419], "face": "(0001)", "cells_in_the_ending": 1, "outer_planes_before_relaxing": "S, W at 1.6 Å", "on_the_relaxed_bare_face": "each element's outermost atom lies at a depth of 0.0 Å for S and 1.6 Å for W", "note": "The lattice lengths are the unstrained crystal's, and the bare levels the strained film's.", "hse06_gap_eV": 1.5, "r2scan_rvv10_gap_without_spin_orbit_coupling_eV": 1.11, "spin_orbit_coupling_included": true, "bare_ionisation_energy_eV": 5.47, "bare_electron_affinity_eV": 3.97}, "fit": "1 cell of WS₂(0001) on 1 of MoS₂(0001), with [1-210] along [1-210], in 8.7 Å² and 24 atoms; the film is strained by +0.3% and +0.3% in the plane and +0.3% along its normal", "values": {"valence_offset_eV": 0.23, "conduction_offset_eV": 0.33, "work_of_separation_J_per_m2": 0.36, "shortest_distance_across_A": 3.54, "interface_dipole_eV": -0.03, "alignment": "staggered (type II), with the lower conduction edge in MoS₂ and the higher valence edge in WS₂"}, "standard_errors": {}, "definitions": {"valence_offset_eV": "The film's valence edge less the substrate's.", "conduction_offset_eV": "The film's conduction edge less the substrate's.", "work_of_separation_J_per_m2": "The energy to part the interface into two relaxed slabs, with the film still strained.", "shortest_distance_across_A": "The shortest distance between an atom of the substrate and one of the film.", "interface_dipole_eV": "How far joining raises the film's levels against the substrate's, from where a common vacuum level puts them."}, "search": ["the learned potential PET-MAD, with D3's dispersion, relaxed 32 placings, and has a work of separation of 0.48 J/m² for this one", "MoS₂ ends, before relaxing and in one cell of its face, in S, Mo at 1.6 Å", "WS₂ ends, before relaxing and in one cell of its face, in S, W at 1.6 Å"], "other_endings": [], "bonding": "shortest distance across 3.54 Å (S–S, the film's atom first); contacts within 1.17 times their covalent radii and 0.7 Å of both atoms' shortest: none", "structure": {"cell_A": [[3.178, 0.0, 0.0], [-1.589, 2.752, 0.0], [0.0, 0.0, 60.48]], "symbols": "S Mo S S Mo S S Mo S S Mo S S W S S W S S W S S W S", "substrate_atoms": 12, "positions_from_the_learned_potential_A": [[1.59, 0.93, 7.14], [-0.0, 0.01, 8.7], [1.59, 0.93, 10.25], [-0.0, 0.0, 13.29], [-0.0, 1.83, 14.84], [0.0, 0.0, 16.4], [-0.0, 1.83, 19.49], [1.59, 0.92, 21.04], [0.0, 1.83, 22.6], [1.61, 0.9, 25.6], [-1.57, 2.73, 27.16], [1.61, 0.9, 28.71], [1.65, 0.89, 53.34], [-1.52, 2.73, 51.78], [1.65, 0.89, 50.22], [-1.53, 2.73, 47.17], [1.65, 0.89, 45.61], [-1.53, 2.73, 44.05], [1.65, 0.89, 40.94], [-1.53, 2.73, 39.38], [1.65, 0.89, 37.82], [0.03, 1.82, 34.83], [-1.56, 2.74, 33.27], [0.03, 1.82, 31.71]], "relaxed_positions_A": [[1.59, 0.93, 7.14], [-0.0, 0.01, 8.7], [1.59, 0.93, 10.25], [0.0, 0.0, 13.29], [0.0, 1.83, 14.84], [0.0, 0.0, 16.4], [0.0, 1.83, 19.49], [1.59, 0.92, 21.04], [0.0, 1.83, 22.6], [1.61, 0.9, 25.59], [-1.57, 2.73, 27.14], [1.61, 0.9, 28.69], [1.65, 0.89, 53.47], [-1.53, 2.73, 51.91], [1.65, 0.89, 50.35], [-1.53, 2.73, 47.3], [1.65, 0.89, 45.74], [-1.53, 2.73, 44.18], [1.65, 0.89, 41.07], [-1.53, 2.73, 39.51], [1.65, 0.89, 37.95], [0.03, 1.82, 34.84], [-1.56, 2.74, 33.29], [0.03, 1.82, 31.73]], "largest_force_eV_per_A": 0.022}, "notes_on_the_results": {"warnings": ["The joined cell has rearranged, moving an atom of W in WS₂ by 1.8 Å, and another search could end elsewhere.", "Alone, the slab of WS₂ has rearranged, moving an atom of S by 1.8 Å, much as in the joined cell. Its bare levels are that slab's, and the work is measured against it."]}, "run_times": ["structure search with the learned potential PET-MAD and D3 (24 atoms): 53 s on 16 vCPUs (AMD EPYC).", "r²SCAN+rVV10 potentials and edges of a bulk crystal in our DFT code, 2 runs (3 to 6 atoms): 7 to 9 s each on 16 vCPUs (AMD EPYC).", "HSE06 band edges of a bulk crystal in our DFT code, 2 runs (3 to 6 atoms): 10 to 17 s each on 16 vCPUs (AMD EPYC).", "r²SCAN+rVV10 relaxation of a slab in our DFT code, 3 runs (12 to 24 atoms): 12 to 30 s each on 16 vCPUs (AMD EPYC).", "r²SCAN+rVV10 single point of a slab in our DFT code, 3 runs (12 to 24 atoms): 5 to 25 s each on 16 vCPUs (AMD EPYC, Intel Xeon)."]}